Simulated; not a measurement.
{"property": "cleavage with guests", "host": "CoSi2", "host_structure": "fluorite-type", "plane": "(1 1 1)", "guest": "Sb on Si sites", "coverage": "2.05 per nm², which is 1 in 4 of the plane's own cells", "series": ["The cleavage of fluorite-type CoSi2 on (1 1 1), with guests on Si sites, 1 in 4 cells", "The cleavage of fluorite-type CoSi2 on (1 1 1), with Sb on Si sites"], "definition": "The guests lie in an ordered sheet at the cut. The work of separation is the energy to part the crystal at a cut, per unit area, and so is the sum of the two new faces' energies. The rigid one moves the two sides apart with no atom relaxed, and the traction is its slope with the opening. The relaxed work's change for each guest is the guest's energy on the new face less that in the crystal, which is the segregation energy in Rice and Wang's theory of embrittlement. A negative one weakens the crystal. The number of guests is fixed, as in a fast fracture, and every cell is neutral. The relaxed work takes them from their lowest form in the crystal to their lowest on a face, and the rigid one parts the crystal as it has relaxed around them. The rigid values are those of one cut. The cut one layer further along, or one that leaves the guests on the other half, can be weaker. Other defects of the same atoms in the crystal, such as an interstitial guest beside a vacancy, weren't searched, and may be lower. The z axis is the plane's normal, so a slab's upper face is (1 1 1).", "method": "r²SCAN in VASP 6.6.1 (a patched build), on 48 sites that are 12.3 Å thick, in a cell of 7.51 × 7.51 Å at 60°, with about 12.5 Å of vacuum once they're apart. The learned potential PET-MAD ranked the plane's cuts, of which r²SCAN's lowest was taken, and searched the clean faces for a reconstruction in this cell. It then relaxed the guest from the faces' outermost Si sites, and from each sort of Si site in the crystal, in 22 relaxations. r²SCAN relaxed the lowest forms, and every value and structure here is DFT's. In the crystal the plane's lattice and the cell's lean were held, and its height relaxed on the coarser mesh, so the traction at no opening isn't quite zero. The guest was given no moment of its own in its relaxations. In the guest's relaxations, the host's own atoms were given moments only on a face whose clean form has some. Proposed forms in which a layer peels off were left out, since in a metastable crystal they begin another phase. So were clean faces on which the search's heat or hard shakes had put an atom on another element's site, or sunk one metal below another, which takes diffusion. The slab's middle, with 16 of its atoms, was held as in the crystal. The rest was relaxed on 12 k-points, and the energy is on 36 k-points, with Methfessel–Paxton smearing of 0.2 eV and, where its faces differ, a dipole correction. A relaxation had that only if the slab has a gap and its two vacuum levels differ by over 1 eV. The closed cell has the same points in the plane, and its cut was opened by lengthening its third vector, with fewer points along that as it opens, which can move the curve's tail by up to 3% of the work. All values are from plane waves to 600 eV and the PAW datasets Co_sv_GW, Si and Sb_d_GW. Stresses were corrected for the basis's Pulay stress. Moments, parallel on each face, were tried on any d elements among the atoms that lose bonds. A magnetic state is given if it's over 4 meV lower, so where moments are just setting in, a traction can be too high by a few per cent of the peak. PBEsol, RPBE and r²SCAN+rVV10 repeated the key energies, and the traction at r²SCAN's peak, as single points on its structures, strained to their own lattices, but for r²SCAN+rVV10, which is on r²SCAN's. The other functionals had the starting moments of r²SCAN's magnetic states, and tried no others. Bader's charges are from critic2. Neighbours are listed out to 2.81 Å, or to 1.22 times the nearest one's distance if that is more, and gaps are those on the k-mesh. There is no spin–orbit coupling, zero-point motion or temperature.", "known_errors": "Values of this sort haven't been checked against measurements. In a few tests, a finer k-mesh, a thicker slab or single points in a second code, our DFT code, moved a guest's change in the relaxed work by about 0.01 eV, or under 1% of its cell's work. A harder search of 9 random cases moved none by over 0.01 eV. Those forms are included, but a face, or a guest on a site, may have a lower one too. The changes in the rigid work and the traction depend far more on the guest's form, and on how it lies to the cut: with N in AlN, two equally low forms give the first as 0.0 and −1.0 eV. ", "change_in_the_relaxed_work_eV_per_guest": {"r2SCAN": -2.34, "PBEsol": -2.16, "RPBE": -2.19, "r2SCAN+rVV10": -2.3}, "agreement_on_that_change": "The methods agree on the sign. They span 0.18 eV, or 8% of their mean size.", "change_in_the_relaxed_work_percent": {"r2SCAN": -22.8, "PBEsol": -20.7, "RPBE": -26.6, "r2SCAN+rVV10": -19.6}, "change_in_the_rigid_work_eV_per_guest": {"r2SCAN": -1.69, "PBEsol": -1.57, "RPBE": -1.57, "r2SCAN+rVV10": -1.67}, "change_in_the_peak_traction_percent": {"r2SCAN": -14.7, "PBEsol": -13.7, "RPBE": -15.0, "r2SCAN+rVV10": -14.7}, "agreement_on_the_traction's_change": "The methods agree on the sign. They span 1.3 percentage points, or 9% of their mean size.", "relaxed_work_of_separation_J_per_m2": {"with_guests": {"r2SCAN": 2.59, "PBEsol": 2.71, "RPBE": 1.927, "r2SCAN+rVV10": 3.09}, "clean": {"r2SCAN": 3.36, "PBEsol": 3.42, "RPBE": 2.63, "r2SCAN+rVV10": 3.84}}, "peak_traction_GPa": {"with_guests": {"r2SCAN": 26.2, "PBEsol": 25.2, "RPBE": 21.4, "r2SCAN+rVV10": 27.1}, "clean": {"r2SCAN": 30.7, "PBEsol": 29.2, "RPBE": 25.2, "r2SCAN+rVV10": 31.8}}, "cut": {"bonds_broken_in_the_cell": "8 Co–Si of 2.30 Å, 12 Si–Si of 2.66 Å", "outermost_atoms": "4 Si on both faces", "gap_between_its_atomic_planes_ang": 1.53}, "perfect_crystal_r2SCAN": {"space_group": "Fm-3m (225)", "conventional_cell_to_which_the_indices_refer": {"a_ang": 5.313}, "atoms": [{"element": "Si", "neighbours_ang": "4 Co at 2.300, 6 Si at 2.656", "bader_charge_e": 0.61}, {"element": "Co", "neighbours_ang": "8 Si at 2.300", "bader_charge_e": -1.22}]}, "guest_in_the_crystal_r2SCAN": {"distance_from_the_cut's_middle_ang": 0.79, "neighbours_ang": "3 Co at 2.389, 1 Co at 2.404, 3 Si at 2.744, 3 Si at 2.765", "bader_charge_e": 0.34, "expansion_along_the_normal_ang": 0.1, "starts_on_the_coarser_mesh": [{"start": "one of the search's", "ended": "as the one given"}], "structure": {"cell_ang": [[7.513, 0.0, 0.0], [3.757, 6.507, 0.0], [-3.757, -2.169, 12.366]], "atoms_ang": ["Si 0.000 0.000 0.778", "Co 1.871 1.080 1.561", "Si -1.871 -1.080 2.345", "Si 1.875 1.083 3.876", "Co 3.757 2.169 4.638", "Si 0.000 0.000 5.400", "Si 3.757 2.169 6.948", "Co 5.636 3.254 7.712", "Si 1.873 1.081 8.477", "Si 5.693 3.287 9.983", "Co 7.513 4.338 10.830", "Si 1.940 3.218 0.829", "Co 3.757 4.346 1.561", "Si 0.000 2.160 2.345", "Si 3.757 4.341 3.876", "Co 5.633 5.424 4.646", "Si 1.880 3.252 5.407", "Si 5.634 5.423 6.946", "Co 7.513 6.506 7.712", "Si 3.757 4.344 8.477", "Si 7.513 6.440 9.983", "Co 9.454 7.555 10.782", "Si 5.636 5.422 11.604", "Si 3.757 0.071 0.829", "Co 5.642 1.080 1.561", "Si 1.871 -1.080 2.345", "Si 5.638 1.083 3.876", "Co 7.513 2.166 4.646", "Si 3.757 0.002 5.407", "Si 7.513 2.167 6.946", "Co 9.391 3.254 7.712", "Si 5.640 1.081 8.477", "Si 9.334 3.287 9.983", "Co 11.270 4.410 10.782", "Si 7.513 2.170 11.604", "Si 5.573 3.218 0.829", "Co 7.513 4.338 1.648", "Si 3.757 2.169 2.352", "Si 7.513 4.338 3.909", "Co 9.394 5.424 4.646", "Si 5.633 3.252 5.407", "Si 9.393 5.423 6.946", "Co 11.270 6.507 7.695", "Si 7.513 4.338 8.473", "Si 11.270 6.507 9.988", "Co 13.086 7.555 10.782", "Si 9.390 5.422 11.604", "Sb 3.757 2.169 11.610"]}}, "guest_on_a_face_r2SCAN": {"face": "upper", "height_over_the_host's_outermost_atom_ang": 0.65, "neighbours_ang": "3 Co at 2.503, 3 Si at 2.947", "bader_charge_e": 0.25, "work_function_eV": {"upper_face": 4.79, "lower_face": 5.2}, "starts_on_the_coarser_mesh": [{"start": "one of the search's", "ended": "as the one given"}], "structure": {"cell_ang": [[7.513, 0.0, 0.0], [3.757, 6.507, 0.0], [0.0, 0.0, 23.2]], "atoms_ang": ["Si 0.000 -0.001 6.384", "Co 1.878 1.083 7.027", "Si -1.879 -1.086 7.785", "Si 1.881 1.085 9.325", "Co 3.757 2.168 10.084", "Si 0.000 -0.001 10.851", "Si 3.757 2.168 12.385", "Co 5.635 3.253 13.151", "Si 1.874 1.081 13.914", "Si 5.629 3.249 15.434", "Co 7.514 4.337 16.189", "Si 1.881 3.251 6.378", "Co 3.757 4.338 7.027", "Si 0.000 2.169 7.785", "Si 3.757 4.334 9.325", "Co 5.635 5.422 10.084", "Si 1.879 3.253 10.851", "Si 5.635 5.422 12.385", "Co 7.514 6.506 13.151", "Si 3.757 4.342 13.914", "Si 7.514 6.514 15.434", "Co 9.407 7.582 16.221", "Si 5.654 5.411 16.792", "Si 3.757 0.002 6.378", "Co 5.636 1.083 7.027", "Si 1.879 -1.086 7.785", "Si 5.633 1.085 9.325", "Co 7.514 2.168 10.084", "Si 3.757 -0.001 10.851", "Si 7.514 2.168 12.385", "Co 9.392 3.253 13.151", "Si 5.640 1.081 13.914", "Si 9.399 3.249 15.434", "Co 11.270 4.355 16.221", "Si 7.514 2.190 16.792", "Si 5.633 3.251 6.378", "Co 7.514 4.337 7.023", "Si 3.757 2.168 7.789", "Si 7.514 4.337 9.320", "Co 9.392 5.422 10.084", "Si 5.635 3.253 10.851", "Si 9.392 5.422 12.385", "Co 11.270 6.506 13.151", "Si 7.514 4.337 13.897", "Si 11.270 6.506 15.440", "Co 13.133 7.582 16.221", "Si 9.373 5.411 16.792", "Sb 3.757 2.168 17.438"]}}, "clean_slab_r2SCAN": {"work_function_eV": 5.18, "largest_move_from_the_crystal's_sites_ang": 0.13}, "rigid_opening_with_guests_r2SCAN": {"columns": ["opening_ang", "energy_J_per_m2", "traction_GPa"], "rows": ["0 | 0.0 | 0.26", "0.25 | 0.361 | 23.4", "0.45 | 0.867 | 26.2", "0.65 | 1.37 | 24.0", "0.9 | 1.902 | 18.8", "1.4 | 2.528 | 6.84", "2.2 | 2.777 | 1.66", "apart | 2.928 | –"]}, "rigid_opening_clean_r2SCAN": {"columns": ["opening_ang", "energy_J_per_m2", "traction_GPa"], "rows": ["0 | 0.0 | 0.26", "0.25 | 0.413 | 27.4", "0.45 | 1.008 | 30.7", "0.65 | 1.592 | 27.8", "0.9 | 2.206 | 21.7", "1.4 | 2.965 | 8.74", "2.2 | 3.303 | 2.13", "apart | 3.483 | –"]}, "run_times": ["r²SCAN relaxation of the crystal, in VASP (3 atoms): 308 s on 16 vCPUs (AMD EPYC).", "a search of cuts and their faces on the learned potential PET-MAD (12 atoms): 137 s on 16 vCPUs (AMD EPYC).", "r²SCAN relaxation of a slab, in VASP (12 atoms): 351 s on 16 vCPUs (AMD EPYC).", "r²SCAN trial of moments, in VASP (12 atoms): 298 s on 16 vCPUs (AMD EPYC).", "r²SCAN relaxation of a slab, from a shake, in VASP (12 atoms): 1,042 s on 16 vCPUs (AMD EPYC).", "a search of faces in a wider cell on the learned potential PET-MAD (48 atoms): 254 s on 16 vCPUs (Intel Xeon).", "r²SCAN relaxation of a slab, in VASP, 2 runs (48 atoms): 538 to 1,769 s each on 32 vCPUs (Intel Xeon).", "r²SCAN trial of moments, in VASP (48 atoms): 1,519 s on 32 vCPUs (AMD EPYC).", "r²SCAN relaxation of a slab, from a shake, in VASP (48 atoms): 2,928 s on 32 vCPUs (AMD EPYC).", "a search of a guest's sites on the learned potential PET-MAD (48 atoms): 146 s on 16 vCPUs (Intel Xeon).", "r²SCAN single point of the closed cell, in VASP, 3 runs (48 atoms): 535 to 831 s each on 32 vCPUs (AMD EPYC, Intel Xeon).", "r²SCAN single point of a slab, in VASP, 4 runs (48 atoms): 1,134 to 4,002 s each on 32 vCPUs (AMD EPYC, Intel Xeon).", "r²SCAN single point of a partly opened cut, in VASP, 12 runs (48 atoms): 600 to 1,667 s each on 32 vCPUs (AMD EPYC, Intel Xeon).", "PBEsol relaxation of the crystal, in VASP (3 atoms): 21 s on 16 vCPUs (AMD EPYC).", "PBEsol single point of the closed cell, in VASP, 2 runs (48 atoms): 426 to 937 s each on 32 vCPUs (AMD EPYC, Intel Xeon).", "PBEsol single point of a slab, in VASP, 4 runs (48 atoms): 687 to 1,058 s each on 32 vCPUs (AMD EPYC, Intel Xeon).", "PBEsol single point of a partly opened cut, in VASP, 2 runs (48 atoms): 433 to 639 s each on 32 vCPUs (AMD EPYC).", "RPBE relaxation of the crystal, in VASP (3 atoms): 29 s on 16 vCPUs (AMD EPYC).", "RPBE single point of the closed cell, in VASP, 2 runs (48 atoms): 505 to 679 s each on 32 vCPUs (AMD EPYC).", "RPBE single point of a slab, in VASP, 4 runs (48 atoms): 578 to 800 s each on 32 vCPUs (AMD EPYC).", "RPBE single point of a partly opened cut, in VASP, 2 runs (48 atoms): 501 to 567 s each on 32 vCPUs (AMD EPYC).", "r²SCAN+rVV10 single point of the closed cell, in VASP, 2 runs (48 atoms): 816 to 1,139 s each on 32 vCPUs (AMD EPYC).", "r²SCAN+rVV10 single point of a slab, in VASP, 4 runs (48 atoms): 1,312 to 2,165 s each on 32 vCPUs (AMD EPYC, Intel Xeon).", "r²SCAN+rVV10 single point of a partly opened cut, in VASP, 2 runs (48 atoms): 716 to 1,111 s each on 32 vCPUs (AMD EPYC).", "r²SCAN relaxation of the crystal with its guest, in VASP (48 atoms): 1,012 s on 32 vCPUs (AMD EPYC)."]}